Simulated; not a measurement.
{"formula": "Ta2MnB2", "space_group": "Immm", "property": "magnetic ground state among collinear orders", "method": {"name": "r²SCAN", "program": "dft", "known_error": "On metals of V to Ni other than oxides and halides in our tests, it told rightly whether a magnet has a net moment or is an antiferromagnet in 82 of 96, made strong magnets' net moments 14% too large on average, and gave moments to 13 of 22 that have no magnetic order. Its competing phases and elements may have used any of our builds. Put on one zero, their energies agreed within 0.13 meV per atom in nine of ten, but about one magnetic run in fifty ended in another state."}, "notes": ["The moments are spins alone, and a site's is that within a sphere whose radius is about 0.4 of its atom's shortest bond.", "The values with spin–orbit coupling rest on a further run, with no atom moved and the spins started along c. All the others leave it out.", "Plain r²SCAN's moments in the antiferromagnetic metals that we tested were about right where the measured ones are large, but 1 to 2 μB too high where those are about 2 μB or less. Plain r²SCAN also gives moments, small or large, to many metals that have no magnetic order."], "caution": "Some of these results are doubtful; see the notes after them.", "values": {"magnetic_order": "antiferromagnetic", "kind_of_order_is_decided_in_this_method": true, "net_moment_μB_per_formula_unit": 0.0, "site_moments_μB": {"Ta": [0.06, -0.06], "Mn": [2.02, -2.02], "B": [0.03, -0.03]}, "with_spin_orbit": {"sizes_of_spin_moments_μB": {"Mn": 1.99}}, "without_it_on_the_same_k_points": {"sizes_of_spin_moments_μB": {"Mn": 1.99}}, "list_of_orders": [{"order": "the ground state's order (spins opposed in none of the Mn–Mn pairs at 3.24 Å, all at 4.63 Å and none at 4.78 Å)", "energy_meV_per_magnetic_atom": -0.6}, {"order": "parallel spins (1.5 μB on Mn)", "energy_meV_per_magnetic_atom": 0}, {"order": "spins opposed in none of the Mn–Mn pairs at 3.24 Å, half at 4.63 Å and none at 4.78 Å (1.6 μB on Mn)", "energy_meV_per_magnetic_atom": 5.3}, {"order": "spins opposed in none of the Mn–Mn pairs at 3.24 Å, half at 4.63 Å and all at 4.78 Å (1.6 μB on Mn)", "energy_meV_per_magnetic_atom": 8.9}, {"order": "spins opposed in all of the Mn–Mn pairs at 3.24 Å, half at 4.63 Å and none at 4.78 Å (1.6 μB on Mn)", "energy_meV_per_magnetic_atom": 104}]}, "structure": {"cell": {"a": 3.274, "b": 4.764, "c": 7.256}, "sites": [["Ta", "4i", 0, 0, 0.2915], ["Mn", "2b", 0, 0.5, 0.5], ["B", "4g", 0, 0.3061, 0]], "relaxed_in": "r²SCAN", "starting_structure": "a guess, made by putting other elements into a known structure and scaling its cell"}, "ground_state": {"method": "r²SCAN", "program": "dft", "energy_above_hull_meV_per_atom": 42}, "notes_on_the_results": {"notes": ["By their coarse meshes of k-points, the list's energies can be several meV off.", "Another structure of this formula, one built by analogy with a form of Ta₂CrB₂, in space group P4/mbm, lies 32 meV per atom below the crystal.", "Spins are parallel out to 3.27 Å, and opposed in all of the Mn–Mn pairs at 4.64 Å and in none at 4.76 Å. The spins form alternating (001) layers, 3.6 Å apart.", "This is the lowest state found from 15 collinear starts. The list's distances and energies, per Mn, are from rougher runs with fewer k-points, on the structure relaxed from parallel spins. With the two compared states relaxed and with the full k-points, this state lies 13.3 meV per Mn below parallel spins. The list leaves out further states, from +9.4 up.", "This order ends lower than in the list, after a relaxation that strains the crystal by up to 1.1%."]}}